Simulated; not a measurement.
{"formula": "BaNbF7", "space_group": "P2_1/m", "property": "orbital make-up of the electronic states", "method": {"name": "r²SCAN, with Löwdin's projections of the states", "program": "our DFT code", "known_error": "In our tests on 61 crystals, our DFT code and VASP agreed within 0.05 eV on a centre and 1 point on a share nine times in ten, but another choice of orbitals often changes a share by 10 to 60% of itself, and typically moves a centre by 0.1 eV, or by 0.3 for an early metal's d and 0.7 for a metal's p."}, "notes": ["Our DFT code projects the states on free atoms' orbitals, made orthogonal by Löwdin's method, and our own script averages over energy, so counts and shares are approximate.", "A shell's centre is the mean energy of the middle 80% of its filled states, over all its element's atoms, and its marks are the means around their 10% and 90% points. Its count includes its share of the bonds, so a formally empty shell has one too.", "What a shell has below the lowest energy that is counted, as in the 2s bands of N, O and F, is left out, so its count can be short.", "Energies are from the valence-band top, and states are counted down to −12 eV, or −17 for Ba 5p. A shell may have gaps between its marks, so its centre is a mean and needn't be a level. Weight in a distant band can pull a mark far out, and the centre too.", "The shares of the highest filled and the lowest empty state are means over any states that are degenerate with them. Those within 0.3 eV can differ, since a flatter band nearby can outweigh that state.", "The rest of the states lies in shells that aren't named, such as most elements' outer s, or in no orbital, as between the atoms. Most metals' empty p shells aren't projected on, so their neighbours' counts and shares take in part of that weight.", "The empty d shell of Ba is projected on for the shares, and not for the counts.", "The d shell of Ba is wide enough to take in part of the neighbours' states, so its weight in the filled states can be too high.", "These states are calculated without spin–orbit coupling, which would split Ba 5p.", "The remaining notes are on the crystal's structure and ground state.", "The gap of a halide in r²SCAN is typically 25 to 35% too narrow, by our tests."], "caution": "The crystal's structure or ground state is in some doubt; see the notes after the results.", "structure": {"cell": {"a": 4.989, "b": 7.508, "c": 7.003, "beta": 94.12}, "sites": [["Ba", "2e", 0.0343, 0.25, 0.313], ["Nb", "2e", 0.4566, 0.25, 0.7832], ["F", "2e", 0.1582, 0.25, 0.9426], ["F", "2e", 0.5787, 0.25, 0.5182], ["F", "2e", 0.6254, 0.25, 0.0447], ["F", "4f", 0.1967, 0.0797, 0.6466], ["F", "4f", 0.3336, 0.5364, 0.2112]], "relaxed_in": "r²SCAN", "starting_structure": "a guess, made by putting other elements into a known structure and scaling its cell"}, "values": {"filled_shells": {"Ba 5p": {"electrons_per_atom": 6.0, "centre_eV": -8.32, "lower_mark_eV": -8.4, "upper_mark_eV": -6.9}, "Nb 4d": {"electrons_per_atom": 2.1, "centre_eV": -3.49, "lower_mark_eV": -3.8, "upper_mark_eV": -2.9}, "F 2p": {"electrons_per_atom": 5.6, "centre_eV": -1.69, "lower_mark_eV": -3.6, "upper_mark_eV": -0.3}}, "shares_within_0.3_eV_of_the_valence_band_top_percent": {"F 2p": 99, "the rest": 1}, "shares_within_0.3_eV_of_the_conduction_band_bottom_percent": {"Nb 4d": 72, "F 2p": 21, "Ba 5d": 2, "the rest": 5}, "shares_of_the_highest_filled_state_percent": {"F 2p": 100}, "shares_of_the_lowest_empty_state_percent": {"Nb 4d": 71, "F 2p": 19, "Ba 5d": 4, "the rest": 6}}, "ground_state": {"method": "r²SCAN", "program": "our DFT code", "energy_above_hull_meV_per_atom": 8, "magnetic_order": "none"}, "notes_on_the_results": {"notes": ["The highest energy at which Ba 5p holds most of the states is −8.21 eV, and the next band begins 4.30 eV above that.", "The remaining notes are on the crystal's structure and ground state.", "The crystal lies 8 meV per atom above another structure of this formula, one built by analogy with a form of BaTaF₇, in space group Pa-3."]}, "run_times": {"this_property": ["Our DFT code, r²SCAN single point with density of states, 2 runs (18 atoms, 80 k-points, 704-point k-mesh for the density of states): 33 to 39 s each on 16 vCPUs (AMD EPYC).", "Of these, the runs added for the analysis of the shells (methods run: r²SCAN) used 8.8 vCPU-minutes.", "Of these, the runs added for the analysis of the band edges (methods run: r²SCAN) used 10 vCPU-minutes.", "A calculation may also rest on runs that weren't added for it."]}}